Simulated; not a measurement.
{"formula": "CuIrSiS4", "space_group": "Imma", "property": "surface energy and band edges", "of": {"face": "(1 1 0)", "terminations": ["Cu, with 2 S at 1.12 Å beneath it as cut", "2 S, with IrSi at 0.10 Å beneath it as cut"]}, "method": {"name": "r²SCAN on a slab", "program": "dft"}, "notes": ["The cut breaks 4.2 Cu–S (2.27 to 2.31 Å), 4.2 Ir–S (2.36 Å) and 4.2 Si–S (2.36 Å) bonds per nm², for the two new faces together.", "The slab's two sides differ, so its energy and stress are their means, and any pair of numbers is in the order of the terminations.", "The slab is bare and stoichiometric. A learned potential (PET-OMat) chose its cut.", "The values leave out spin–orbit coupling.", "The remaining notes are on the crystal's structure and ground state.", "r²SCAN puts Cu's and Ag's filled d levels too high, so such a compound's gap is typically 0.6 to 1.1 eV too narrow, and can close."], "caution": "Some of these results are doubtful; see the notes after them.", "values": {"mean_surface_energy_J_per_m2": null, "ionisation_energy_eV": null, "electron_affinity_eV": null}, "structure": {"cell": {"a": 6.84, "b": 7.052, "c": 9.648}, "sites": [["Cu", "4e", 0, 0.25, 0.6207], ["Si", "4c", 0.25, 0.25, 0.25], ["Ir", "4a", 0, 0, 0], ["S", "8h", 0, -0.02, 0.7559], ["S", "8i", 0.2284, 0.25, 0.0139]], "relaxed_in": "r²SCAN", "starting_structure": "a guess, made by putting other elements into a known structure and scaling its cell", "slab": {"atoms": 70, "thickness_A": 24.5, "surface_cell": {"a": 6.88, "b": 6.89, "gamma": 91.0}}}, "ground_state": {"method": "r²SCAN", "program": "dft", "energy_above_hull_meV_per_atom": 0, "magnetic_order": "none"}, "notes_on_the_results": {"notes": ["As cut, the slab has an electric field inside, from a polar cut or from charge that passes between its sides, and it wasn't relaxed. Another termination of this face needn't have one. Such a field tilts a slab's levels, and makes its energy depend on its thickness. So its figures are unreliable, and none is given as a value."], "on_the_method": {"known_error": "None applies, since it gives no value."}}, "run_times": {"this_property": ["The learned potential PET-OMat, first guess at the structure, which DFT may not use (14 atoms): 15 s on 4 vCPUs (AMD EPYC).", "The learned potential PET-OMat, screening and relaxations of candidate slabs, 3 runs (at most 128 atoms): from 89 s (1 face) to 8.5 min (12 faces) on 16 vCPUs, summing to 12 min.", "r²SCAN single point, 22 runs: from 13 s (56 atoms, 6 k-points, cell with vacuum) to 4.6 min (70 atoms, 64 k-points, cell with vacuum) on 16 vCPUs, summing to 20 min.", "r²SCAN single point, 6 runs: from 8 s (14 atoms, 45 k-points) to 20 s (28 atoms, 45 k-points) on 4 vCPUs (Intel Xeon), summing to 82 s.", "r²SCAN relaxation in a fixed cell, 9 runs (cell with vacuum): from 14 s (28 atoms, 9 k-points, 8 steps) to 2.4 min (140 atoms, 4 k-points, 5 steps) on 16 vCPUs, summing to 11 min.", "r²SCAN single point with band energies, 4 runs (cell with vacuum): from 57 s (42 atoms, 64 k-points, bands at 13 k-points) to 6.5 min (140 atoms, 9 k-points, bands at 12 k-points) on 16 vCPUs, summing to 12 min.", "r²SCAN single point with band energies, 2 runs (14 atoms, bands at 1 k-point): 6 s (3×3×3 k-mesh) and 8 s (4×4×4 k-mesh) on 4 vCPUs (Intel Xeon).", "HSE06 single point with band energies (14 atoms, 4×4×4 k-mesh, bands at 3 k-points): 32 s on 16 vCPUs (AMD EPYC).", "HSE06 single point, 4 runs (cell with vacuum): from 48 s (28 atoms, 9 k-points) to 6.2 min (84 atoms, 4 k-points) on 16 vCPUs, summing to 14 min.", "Together these used 19 vCPU-hours.", "These runs were for 6 cuts of its faces together."]}}